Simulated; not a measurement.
{"series": "Adsorption of the compounds MCl4 on bare β-Si₃N₄(10-10), beyond DFT", "what_changes": "the central atom M", "about": "These values are gathered from the members' own records, and the series may have further members that aren't given here. A pair of members is compared in the methods that have both. The methods disagree on it if two put it in opposite orders, each by more than any stated margin, and it's otherwise too close to tell if one is within that margin. Signs are counted likewise. A percentage is null where the mean size is within the margin. Agreement between methods doesn't show that they're right.", "quantities": [{"quantity": "adsorption energy, in eV", "methods_and_checks": ["Plane-wave PAW DFT, with one adsorbate in a periodic slab's cell. A learned potential proposed the poses, r²SCAN+rVV10 relaxed the best, and the other functionals took its lowest structure, which they relaxed again on metals and left as it was elsewhere, so another form may be lower in them. Each value is for the lowest structure found in which the adsorbate stays whole, counted from the clean slab and the free adsorbate, and is negative for binding. A member that reacted in every start, or in effect in its lowest structure, is missing. Reactions weren't searched for and no barrier was calculated, so a member with no remark on a lower product may be only metastable too. Members can also differ in their cell, as each one's coverage shows, and unlike surfaces in their slab's thickness and in how fully they're ended. The methods beyond DFT are single points on r²SCAN+rVV10's structures. The RPA takes the whole slab and PBEsol's orbitals, and rSE adds renormalised single excitations. A CCSD(T)-corrected value is RPA+rSE's on the slab, or failing that r²SCAN+rVV10's, plus CCSD(T)'s difference from it on a capped cluster."], "members": [{"member": "SiCl4", "note": "0.8 per nm²; Cl bonded to the surface's Si at 2.39 Å; the search also met a lower product of a reaction, at -6.64 eV in r²SCAN+rVV10; in r²SCAN+rVV10 its class is unchecked against measurements; in RPA+rSE its class is unchecked against measurements", "RPA+rSE": -0.73, "RPA": -0.61, "r²SCAN+rVV10": -0.8, "rev-vdW-DF2": -0.75, "RPBE-D3": -0.73, "HSE06-D3": -1.0, "ωB97M-V": -0.87}, {"member": "HfCl4", "note": "0.8 per nm²; Hf bonded to the surface's N at 2.33 Å, with 2 Hf–Cl bonds much stretched; the search also met a lower product of a reaction, at -6.36 eV in r²SCAN+rVV10; in r²SCAN+rVV10 its class is unchecked against measurements; its own record has a doubt; in RPA+rSE its class is unchecked against measurements", "RPA+rSE": -2.03, "RPA": -1.73, "r²SCAN+rVV10": -1.94, "rev-vdW-DF2": -1.83, "RPBE-D3": -1.79, "HSE06-D3": -2.33, "ωB97M-V": -2.08}], "agreement": {"margin": 0.05, "all methods": {"on_each_member's_sign": {"agree": 2, "disagree": 0}, "on_each_pair's_order": {"agree": 1, "disagree": 0}}, "RPA against RPA+rSE": {"on_each_member's_sign": {"agree": 2, "disagree": 0}, "on_each_pair's_order": {"agree": 1, "disagree": 0}, "mean_difference": 0.21, "mean_absolute_difference_as_percent_of_the_mean_size": 15.2, "mean_absolute_difference_in_changes_between_members_as_percent_of_their_mean_size": 13.8}, "r²SCAN+rVV10 against RPA+rSE": {"on_each_member's_sign": {"agree": 2, "disagree": 0}, "on_each_pair's_order": {"agree": 1, "disagree": 0}, "mean_difference": 0.01, "mean_absolute_difference_as_percent_of_the_mean_size": 5.8, "mean_absolute_difference_in_changes_between_members_as_percent_of_their_mean_size": 12.3}, "rev-vdW-DF2 against RPA+rSE": {"on_each_member's_sign": {"agree": 2, "disagree": 0}, "on_each_pair's_order": {"agree": 1, "disagree": 0}, "mean_difference": 0.09, "mean_absolute_difference_as_percent_of_the_mean_size": 8.0, "mean_absolute_difference_in_changes_between_members_as_percent_of_their_mean_size": 16.9}, "RPBE-D3 against RPA+rSE": {"on_each_member's_sign": {"agree": 2, "disagree": 0}, "on_each_pair's_order": {"agree": 1, "disagree": 0}, "mean_difference": 0.12, "mean_absolute_difference_as_percent_of_the_mean_size": 8.7, "mean_absolute_difference_in_changes_between_members_as_percent_of_their_mean_size": 18.5}, "HSE06-D3 against RPA+rSE": {"on_each_member's_sign": {"agree": 2, "disagree": 0}, "on_each_pair's_order": {"agree": 1, "disagree": 0}, "mean_difference": -0.285, "mean_absolute_difference_as_percent_of_the_mean_size": 20.7, "mean_absolute_difference_in_changes_between_members_as_percent_of_their_mean_size": 2.3}, "ωB97M-V against RPA+rSE": {"on_each_member's_sign": {"agree": 2, "disagree": 0}, "on_each_pair's_order": {"agree": 1, "disagree": 0}, "mean_difference": -0.095, "mean_absolute_difference_as_percent_of_the_mean_size": 6.9, "mean_absolute_difference_in_changes_between_members_as_percent_of_their_mean_size": 6.9}}}]}